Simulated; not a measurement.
{"series": "Ordered monolayers: R = 11-aminoundecyl; hydroxylated α-Al₂O₃(0001), with 15.3 bridging OH per nm²; 3.41 molecules per nm²", "what_changes": "the head", "about": "These values are gathered from the members' own records, and the series may have further members that aren't given here. A pair of members is compared in the methods that have both. The methods disagree on it if two put it in opposite orders, each by more than any stated margin, and it's otherwise too close to tell if one is within that margin. Signs are counted likewise. A percentage is null where the mean size is within the margin. Agreement between methods doesn't show that they're right.", "quantities": [{"quantity": "the energy of the equation, per molecule, in eV", "methods_and_checks": ["Plane-wave PAW DFT in VASP 6.6.1, at 0 K with no vibrations. rev-vdW-DF2 relaxed the structures, and r²SCAN+rVV10, optB88-vdW and BEEF-vdW are single points on those. These calculations missed our marks against measured monolayers, as their changes of work function are off by 69 to 87%, mostly too negative, and their energies are unchecked. A second, harder search of 55 random layers found a packing over 0.1 eV lower for 3 of them, by up to 0.3 eV (16%). It moved their changes of work function, which depend strongly on the packing, by about 0.14 eV (12%) on average, and by up to 1.6 eV."], "members": [{"member": "O–H* + R–Si(OH)₃ → O–Si(OH)₂R* + H₂O", "rev-vdW-DF2": -1.31, "r²SCAN+rVV10": -1.33, "optB88-vdW": -1.77, "BEEF-vdW": -0.74}, {"member": "O–H* + R–SiMe₂(NMe₂) → O–SiMe₂R* + HNMe₂", "note": "This layer is overcrowded: in rev-vdW-DF2 that of 2.56 per nm², at -1.01 eV a molecule, is lower even per area.", "rev-vdW-DF2": -0.18, "r²SCAN+rVV10": -0.24, "optB88-vdW": -0.64, "BEEF-vdW": 0.39}], "agreement": {"margin": 0.1, "all methods": {"on_each_member's_sign": {"agree": 1, "disagree": 1}, "on_each_pair's_order": {"agree": 1, "disagree": 0}}, "r²SCAN+rVV10 against rev-vdW-DF2": {"on_each_member's_sign": {"agree": 2, "disagree": 0}, "on_each_pair's_order": {"agree": 1, "disagree": 0}, "mean_difference": -0.04, "mean_absolute_difference_as_percent_of_the_mean_size": 5.4, "mean_absolute_difference_in_changes_between_members_as_percent_of_their_mean_size": 3.5}, "optB88-vdW against rev-vdW-DF2": {"on_each_member's_sign": {"agree": 2, "disagree": 0}, "on_each_pair's_order": {"agree": 1, "disagree": 0}, "mean_difference": -0.46, "mean_absolute_difference_as_percent_of_the_mean_size": 61.7, "mean_absolute_difference_in_changes_between_members_as_percent_of_their_mean_size": 0.0}, "BEEF-vdW against rev-vdW-DF2": {"on_each_member's_sign": {"agree": 1, "disagree": 1}, "on_each_pair's_order": {"agree": 1, "disagree": 0}, "mean_difference": 0.57, "mean_absolute_difference_as_percent_of_the_mean_size": 76.5, "mean_absolute_difference_in_changes_between_members_as_percent_of_their_mean_size": 0.0}}}, {"quantity": "the change of work function, in eV", "methods_and_checks": ["Plane-wave PAW DFT in VASP 6.6.1, at 0 K with no vibrations. rev-vdW-DF2 relaxed the structures, and r²SCAN+rVV10, optB88-vdW and BEEF-vdW are single points on those. These calculations missed our marks against measured monolayers, as their changes of work function are off by 69 to 87%, mostly too negative, and their energies are unchecked. A second, harder search of 55 random layers found a packing over 0.1 eV lower for 3 of them, by up to 0.3 eV (16%). It moved their changes of work function, which depend strongly on the packing, by about 0.14 eV (12%) on average, and by up to 1.6 eV."], "members": [{"member": "O–H* + R–Si(OH)₃ → O–Si(OH)₂R* + H₂O", "rev-vdW-DF2": 1.0, "r²SCAN+rVV10": 1.05, "optB88-vdW": 1.01, "BEEF-vdW": 1.04}, {"member": "O–H* + R–SiMe₂(NMe₂) → O–SiMe₂R* + HNMe₂", "note": "This layer is overcrowded: in rev-vdW-DF2 that of 2.56 per nm², at -1.01 eV a molecule, is lower even per area.", "rev-vdW-DF2": 0.62, "r²SCAN+rVV10": 0.67, "optB88-vdW": 0.63, "BEEF-vdW": 0.65}], "agreement": {"margin": 0.3, "all methods": {"on_each_member's_sign": {"agree": 2, "disagree": 0}, "on_each_pair's_order": {"agree": 1, "disagree": 0}}, "r²SCAN+rVV10 against rev-vdW-DF2": {"on_each_member's_sign": {"agree": 2, "disagree": 0}, "on_each_pair's_order": {"agree": 1, "disagree": 0}, "mean_difference": 0.05, "mean_absolute_difference_as_percent_of_the_mean_size": 6.2, "mean_absolute_difference_in_changes_between_members_as_percent_of_their_mean_size": 0.0}, "optB88-vdW against rev-vdW-DF2": {"on_each_member's_sign": {"agree": 2, "disagree": 0}, "on_each_pair's_order": {"agree": 1, "disagree": 0}, "mean_difference": 0.01, "mean_absolute_difference_as_percent_of_the_mean_size": 1.2, "mean_absolute_difference_in_changes_between_members_as_percent_of_their_mean_size": 0.0}, "BEEF-vdW against rev-vdW-DF2": {"on_each_member's_sign": {"agree": 2, "disagree": 0}, "on_each_pair's_order": {"agree": 1, "disagree": 0}, "mean_difference": 0.035, "mean_absolute_difference_as_percent_of_the_mean_size": 4.3, "mean_absolute_difference_in_changes_between_members_as_percent_of_their_mean_size": 2.6}}}]}